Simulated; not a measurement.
{"formula": "La5CO4", "space_group": "I4/m", "property": "Bader charges", "method": {"name": "r²SCAN, with Bader's analysis of the density", "program": "our DFT code", "known_error": "In our tests on over 100 crystals, our DFT code's and VASP's mean charges of an element differed by 0.01 e in the median, and by about 0.3 e at most, in perchlorates, where our DFT code's match a calculation with all the electrons."}, "notes": ["A Bader charge is not an oxidation state: in a salt it's usually smaller, and in an alloy it also counts how the atoms share the space.", "Our own script averages the atoms' charges, and gives any maximum of the density on a bond between two like atoms of a non-metal or metalloid to those atoms.", "Electrons between the atoms, as in an electride, count as an atom's unless the density has a maximum there."], "caution": "The crystal's structure or ground state is in some doubt; see the notes after the results.", "values": {"mean_charges_e": {"La": 1.59, "C": -2.05, "O": -1.47}, "mean_basin_volumes_Å3": {"La": 20.9, "C": 18.3, "O": 13.9}}, "structure": {"cell": {"a": 8.257, "c": 5.234}, "sites": [["La", "2a", 0, 0, 0], ["La", "8h", 0.2004, 0.4007, 0], ["C", "2b", 0, 0, 0.5], ["O", "8h", 0.1068, 0.7015, 0]], "relaxed_in": "r²SCAN", "starting_structure": "a guess, made by putting other elements into another crystal's structure, and relaxing or resizing it with learned potentials"}, "ground_state": {"method": "r²SCAN", "program": "our DFT code", "energy_above_hull_meV_per_atom": 3, "magnetic_order": "none"}, "notes_on_the_results": {"notes": ["The remaining notes are on the crystal's structure and ground state.", "Learned potentials relaxed some other structures of this formula and put them higher, and DFT didn't calculate them, so one may still be lower."]}, "run_times": {"this_property": ["Our DFT code, r²SCAN single point with Bader charges (10 atoms, 500 k-points): 24 s on 4 vCPUs (AMD EPYC)."]}}